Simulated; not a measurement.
{"property": "segregation of a dopant, solute or vacancy to a planar fault", "host": "Al", "host_structure": "fcc", "fault": "intrinsic stacking fault on (1 1 1)", "guest": "interstitial B", "series": ["Interstitials at the intrinsic stacking fault on (1 1 1) in fcc Al"], "definition": "A segregation energy is that of the cell with the guest at a site, less that with it at the reference, 11.5 Å from the fault's middle. A negative one means that the fault binds the guest.", "method": "r²SCAN in VASP 6.6.1, with plane waves and PAW, in a fixed periodic cell of 132 sites, in which the faults lie 25 Å apart and the guest 9.8 Å from its images. The learned potential PET-MAD, which knows no charge, relaxed 11 starts, in the empty spheres near the fault and far from it. r²SCAN relaxed every atom from 4 starts, among them the potential's lowest forms, with no shake to break a start's symmetry. It took the PAW files Al and B, and our own optimiser moved the atoms. Any Bader charges are critic2's, on VASP's grid, and any moments are within the PAW spheres. The plane waves had a cutoff of 400 eV, with Gaussian smearing of 0.2 eV, and energies are taken to zero width. It was relaxed on 4×4×1 k-points, and its energy is on 10×10×3. Each final structure was run with and without spin, on the coarser mesh, and the lower state kept. PBEsol and RPBE repeated the main sites as single points on r²SCAN's structures, at 400 and 400 eV. The structures were scaled by 1.007 for PBEsol and 1.018 for RPBE, which brings the pure host to that functional's own volume. There is no spin–orbit coupling, and no vibration or temperature. Neighbours are listed out to 3.44 Å, or to 1.22 times the nearest one's distance if that is more. The clean fault's and the perfect crystal's values are from smaller cells, with their own meshes and cutoffs.", "known_errors": "These segregation energies haven't been checked against measurements. Wider or longer cells, or denser k-meshes, moved the energies of ten substitutional solutes in nonmagnetic elemental metals by 0.005 eV (5%) on average, and at most by 0.02. Larger cells weren't tried in compounds. A search with three times the starts and no symmetry changed one of 13 cases drawn at random, none of them an interstitial, by over 0.01 eV. That was Ni in TiN, by 0.06, which can leave its site in several directions. A metal's expansion is an estimate, corrected by the finer mesh's stress and a guessed stiffness, and can differ by 0.05 Å from its relaxed structure's. Any checks and tests that are quoted were made in another program, our DFT code, on like cells. On six nonmagnetic solutes in metals, the two programs' segregation energies differed on average by 0.005 eV (6%) in r²SCAN, and 0.006 (9%) in PBEsol and RPBE.", "segregation_energy_on_the_lowest_site_found_in_the_fault's_own_layers_eV": {"r2SCAN": -0.475, "PBEsol": -0.436, "RPBE": -0.431}, "agreement": "The methods agree on the sign. They span 0.044, or 10% of their mean size.", "sites": [{"height_ang": 0.0, "segregation_energy_eV": {"r2SCAN": -0.475, "PBEsol": -0.436, "RPBE": -0.431}, "r2SCAN": {"neighbours_ang": "6 Al at 2.119", "bader_charge_e": -3.5, "segregation_on_the_coarser_mesh_eV": -0.39}}, {"height_ang": -2.4, "segregation_energy_eV": {"r2SCAN": -0.249}, "r2SCAN": {"neighbours_ang": "3 Al at 2.107, 3 Al at 2.138", "bader_charge_e": -3.6, "segregation_on_the_coarser_mesh_eV": -0.173}}, {"height_ang": -4.62, "segregation_energy_eV": {"r2SCAN": -0.032}, "r2SCAN": {"neighbours_ang": "6 Al at 2.124", "bader_charge_e": -3.6, "segregation_on_the_coarser_mesh_eV": -0.018}}, {"height_ang": -11.54, "role": "the reference", "stands_at_eV": 0.0, "r2SCAN": {"neighbours_ang": "6 Al at 2.124", "bader_charge_e": -3.6}}], "relaxation_volume_at_the_reference_from_the_cell's_pressure_r2SCAN_ang3": 10.4, "clean_fault_r2SCAN": {"energy_mJ_per_m2": 161, "expansion_along_the_normal_ang": 0.05, "volume_for_each_site_ang3": 15.9}, "perfect_crystal_r2SCAN": {"space_group": "Fm-3m (225)", "unstrained_cell_to_which_the_indices_refer": {"a_ang": 3.989, "b_ang": 3.989, "c_ang": 3.989, "alpha": 90.0, "beta": 90.0, "gamma": 90.0}, "bulk_modulus_at_fixed_shape_and_sites_GPa": 93}, "structures_r2SCAN": {"about": "The atoms are those nearest the guest, in Å from it, with z along the fault's normal.", "cell_ang": [[8.462, -4.885, 0.0], [0.0, 9.771, 0.0], [0.0, 0.0, 25.387]], "at_a_height_of_0.0_ang": ["B 0.000 0.000 0.000", "Al 1.488 0.859 -1.239", "Al -1.488 -0.859 1.239", "Al 0.000 -1.719 -1.239", "Al 1.488 -0.859 1.239", "Al -1.488 0.859 -1.239", "Al 0.000 1.719 1.239", "Al 2.864 1.654 1.199", "Al -2.864 -1.654 -1.199", "Al 0.000 -3.307 1.199", "Al 2.864 -1.654 -1.199", "Al -2.864 1.654 1.199", "Al 0.000 3.307 -1.199", "Al 1.422 0.821 3.496", "Al -1.422 -0.821 -3.496", "Al 1.422 -0.821 -3.496", "Al 0.000 -1.642 3.496", "Al 0.000 1.642 -3.496", "Al -1.422 0.821 3.496", "Al 1.417 -4.074 -1.168", "Al 2.819 -3.264 1.168", "Al -2.819 3.264 -1.168", "Al -1.417 4.074 1.168", "Al 2.844 1.642 -3.519", "Al -2.844 -1.642 3.519", "Al 0.000 -3.284 -3.519", "Al 2.844 -1.642 3.519", "Al -2.844 1.642 -3.519", "Al 0.000 3.284 3.519"], "at_the_reference": ["B 0.000 0.000 0.000", "Al -1.497 0.864 1.233", "Al 1.497 0.864 1.233", "Al 0.000 -1.728 1.233", "Al -1.497 -0.864 -1.235", "Al 0.000 1.728 -1.235", "Al 1.497 -0.864 -1.235", "Al -2.865 1.654 -1.181", "Al 2.865 1.654 -1.181", "Al 0.000 -3.308 -1.181", "Al 0.000 3.309 1.180", "Al -2.866 -1.655 1.180", "Al 2.866 -1.655 1.180", "Al 0.000 0.000 3.531", "Al 0.000 0.000 -3.534", "Al 1.419 -4.071 1.151", "Al -2.816 3.264 1.151", "Al -1.419 4.071 -1.152", "Al 2.817 -3.264 -1.152", "Al -2.829 -0.012 3.480", "Al -1.404 2.456 3.480", "Al 1.404 2.456 3.480", "Al 2.829 -0.012 3.480", "Al -1.425 -2.444 3.480", "Al 1.425 -2.444 3.480", "Al -2.829 0.012 -3.484", "Al -1.425 2.444 -3.484", "Al 1.425 2.444 -3.484", "Al 2.829 0.012 -3.484", "Al -1.404 -2.456 -3.484"]}, "run_times": ["r²SCAN relaxation of the perfect crystal, in VASP (1 atoms): 258 s on 16 vCPUs (AMD EPYC).", "r²SCAN relaxation of a fault, with single points of it and of the perfect crystal, in VASP (11 atoms): 968 s on 32 vCPUs (AMD EPYC).", "a search of a guest's sites and forms on the learned potential PET-MAD (132 atoms): 105 s on 16 vCPUs (AMD EPYC).", "r²SCAN runs of the wide cell without a guest, in VASP, 2 runs (132 atoms): 3,789 to 4,060 s each on 32 vCPUs (AMD EPYC).", "r²SCAN relaxation and single point of a guest at one site, in VASP, 4 runs (133 atoms): 2,941 to 3,725 s each on 32 vCPUs (AMD EPYC, Intel Xeon).", "PBEsol search for the perfect crystal's volume, in VASP (1 atoms): 50 s on 16 vCPUs (AMD EPYC).", "PBEsol single points on r²SCAN's structures, in VASP, 2 runs (133 atoms): 2,109 to 2,623 s each on 32 vCPUs (AMD EPYC).", "RPBE search for the perfect crystal's volume, in VASP (1 atoms): 55 s on 16 vCPUs (AMD EPYC).", "RPBE single points on r²SCAN's structures, in VASP, 2 runs (133 atoms): 1,752 to 2,551 s each on 32 vCPUs (AMD EPYC)."]}